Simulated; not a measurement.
{"material": "R-3m SnSb₂Te₄(0001) on P4₁2₁2 TeO₂(110)", "family": "junctions of semiconductors and insulators", "design": {"substrate": "TeO2", "film": "SnSb2Te4", "fit": 1}, "method": "One abrupt interface between two stoichiometric slabs in vacuum, at 0 K, with the film strained to the substrate. Each crystal was relaxed beforehand in r²SCAN+rVV10 in VASP. The learned potential PET-MAD ranked its faces and endings, and with D3 chose the arrangement, and but for a ferromagnet set the film's thinning and inner displacements and each slab's far face, which DFT holds as they are. r²SCAN+rVV10 in our DFT code (PAW, 480 eV, dipole correction) relaxed up to 6 Å on each side of the interface, and the same atoms of each slab alone, for up to three pairs of endings. The values are those of the pair with the highest work of separation less what its two cuts cost in the potential. Band edges are those of the unstrained bulk crystals in HSE06, plus any spin–orbit shift from r²SCAN in VASP, lined up by the atoms' potentials in each slab's middle, and followed to the interface along any field there.", "check_against_measurements": {"summary": "The valence offsets were compared with published measurements on 103 pairs, whatever face was measured, and the conduction offsets on 40, many of them derived from measured gaps. They were 0.91 and 0.93 eV off (root mean square). Half of the valence offsets were within 0.38 eV, but 19 missed by over 1 eV, and the worst by 3.9 eV. Sorted afterwards, those with a face that is said to be made neutral by a partly filled plane, or with a warning of a field, did no better than predicting no change, and those with a gap of over 6 eV were about 1.2 eV off. The work and the dipole are unchecked. About a fifth of the library was added after this comparison: most of its magnets, ordered alloys and semimetals, every crystal of over 24 atoms, and those with Pr, Nd or a noble gas.", "properties": {"valence offset": {"bar": "missed, with a mean error in a change of 0.92 eV, against a bar of 0.35 and 1.76 for predicting no change", "least_change_taken_as_resolved": "0.95 eV"}, "conduction offset": {"bar": "missed, with a mean error in a change of 0.70 eV, against a bar of 0.35 and 1.42 for predicting no change", "least_change_taken_as_resolved": "0.95 eV"}}}, "known_limit": "An outer plane is only partly filled on TeO₂(110) (which keeps Te₂ of a plane of Te₄). Such a face's bare levels may be far from a real surface's, and so may the line-up where the crystals hardly bond. The comparison with measurements didn't count these among its partly filled polar planes. Where a line on other endings gives only their values, their warnings weren't printed. Such an ending may have a field, charge in its bands, next to no gap or rearranged atoms, as about half of those in a test of junctions did. Our DFT code often warns that a k-mesh, which is shifted off Γ, lacks the crystal's symmetry. For 107 bulk crystals with that warning, the HSE06 gaps were within 0.1 eV of VASP's. Its effect on the slabs is untested.", "warnings": ["Spin–orbit coupling may close or invert SnSb₂Te₄'s gap, which these edges don't allow for, so they may be out by a few tenths of an eV.", "Nothing tests whether the two crystals would react, or whether this interface could be grown. Other faces, endings or oxygen contents can give very different values."], "substrate": {"formula": "TeO2", "space_group": "P4_12_12", "lattice_lengths_A": [4.776, 4.776, 7.6], "face": "(110)", "cells_in_the_ending": 1, "outer_planes_before_relaxing": "Te₂, O₂ at 0.4 Å, O₂ at 1.3 Å, O₂ at 2.0 Å", "hse06_gap_eV": 4.13, "spin_orbit_coupling_included": true, "bare_ionisation_energy_eV": 6.1, "bare_electron_affinity_eV": 1.97}, "film": {"formula": "SnSb2Te4", "space_group": "R-3m", "lattice_lengths_A": [4.333, 4.333, 42.31], "face": "(0001)", "cells_in_the_ending": 1, "outer_planes_before_relaxing": "Te, Sb at 1.7 Å", "hse06_gap_eV": 0.22, "spin_orbit_coupling_included": true, "bare_ionisation_energy_eV": 4.9, "bare_electron_affinity_eV": 4.69}, "fit": "6 cells of SnSb₂Te₄(0001) on 2 of TeO₂(110), with [10-10] along [001], in 102.7 Å² and 228 atoms; the film is strained by +3.9% and +1.3% in the plane and −3.4% along its normal", "values": {"valence_offset_eV": 1.11, "conduction_offset_eV": -2.79, "work_of_separation_J_per_m2": 0.18, "shortest_distance_across_A": 3.47, "interface_dipole_eV": -0.08, "alignment": "straddling (type I), with the lower conduction edge in SnSb₂Te₄ and the higher valence edge in SnSb₂Te₄"}, "standard_errors": {}, "definitions": {"valence_offset_eV": "The film's valence edge less the substrate's.", "conduction_offset_eV": "The film's conduction edge less the substrate's.", "work_of_separation_J_per_m2": "The energy to part the interface into two relaxed slabs, with the film still strained.", "shortest_distance_across_A": "The shortest distance between an atom of the substrate and one of the film.", "interface_dipole_eV": "How far joining raises the film's levels against the substrate's, from where a common vacuum level puts them."}, "search": ["the learned potential PET-MAD, with D3's dispersion, relaxed 32 placings of 2 pairs of endings, and has a work of separation of 0.21 J/m² for this one", "TeO₂ ends, before relaxing and in one cell of its face, in Te₂, O₂ at 0.4 Å, O₂ at 1.3 Å, O₂ at 2.0 Å", "SnSb₂Te₄ ends, before relaxing and in one cell of its face, in Te, Sb at 1.7 Å"], "other_endings": ["in the same DFT with TeO₂ ending in O, Te₂ at 0.5 Å, O at 0.8 Å, O₂ at 1.7 Å, which ranks 0.05 J/m² behind: valence offset +1.58 eV, conduction offset −2.32 eV, dipole −0.03 eV and work of separation 0.20 J/m²"], "bonding": "shortest distance across 3.47 Å (Te–Te, the film's atom first); contacts within 1.17 times their covalent radii and 0.7 Å of both atoms' shortest: none", "structure": {"cell_A": [[0.0, 7.6, 0.0], [-13.508, 0.0, 0.0], [0.0, 0.0, 61.44]], "symbols": "Te Te O O O O O O O O Te Te Te Te O O O O O O O O Te Te Te Te O O O O O O O O Te Te Te Te O O O O O O O O Te Te Te Te O O O O O O O O Te Te Te Te O O O O O O O O Te Te Te Te O O O O O O O O Te Te Te Te O O O O O O O O Te Te Te Te O O O O O O O O Te Te Te Te O O O O O O O O Te Te Te Te O O O O O O O O Te Te Te Te O O O O O O O O Te Te Te Sb Te Sn Te Sb Te Te Sb Te Sn Te Sb Te Te Sb Te Sn Te Sb Te Te Sb Te Sn Te Sb Te Te Sb Te Sn Te Sb Te Te Sb Te Sn Te Sb Te Te Sb Te Sn Te Sb Te Te Sb Te Sn Te Sb Te Te Sb Te Sn Te Sb Te Te Sb Te Sn Te Sb Te Te Sb Te Sn Te Sb Te Te Sb Te Sn Te Sb Te", "substrate_atoms": 144, "positions_from_the_learned_potential_A": [[-3.47, 1.98, 7.22], [-6.68, 0.45, 7.22], [-4.54, 0.45, 7.49], [-1.95, 1.0, 6.75], [-6.63, 1.95, 8.33], [-0.34, 6.65, 8.36], [-3.84, 5.32, 9.1], [-3.02, 2.4, 9.03], [-5.42, 3.46, 10.18], [-1.32, 4.39, 9.84], [-3.39, 4.0, 10.26], [-6.64, 2.04, 10.46], [-0.14, 5.78, 10.35], [-3.39, 7.57, 10.55], [-1.4, 7.1, 10.91], [-5.48, 0.55, 10.63], [-3.05, 1.39, 11.77], [-3.89, 6.18, 11.76], [-0.4, 5.15, 12.39], [-6.33, 2.32, 12.53], [-2.04, 3.31, 13.4], [-4.71, 4.29, 13.4], [-6.75, 3.8, 13.65], [-3.22, 1.9, 13.81], [-3.53, 5.7, 13.81], [-6.75, 0.0, 13.96], [-4.71, 7.11, 14.21], [-2.04, 0.49, 14.21], [-6.35, 1.41, 15.14], [-0.41, 6.19, 15.14], [-3.78, 5.21, 15.85], [-2.97, 2.39, 15.85], [-5.42, 3.31, 16.78], [-1.34, 4.29, 16.78], [-3.38, 3.8, 17.03], [-6.6, 1.9, 17.18], [-0.15, 5.7, 17.18], [-3.38, 0.0, 17.34], [-1.34, 7.11, 17.59], [-5.42, 0.49, 17.59], [-2.97, 1.41, 18.52], [-3.78, 6.19, 18.52], [-0.41, 5.21, 19.22], [-6.35, 2.39, 19.22], [-2.04, 3.31, 20.15], [-4.71, 4.29, 20.15], [-6.75, 3.8, 20.41], [-3.22, 1.9, 20.56], [-3.53, 5.7, 20.56], [-6.75, 0.0, 20.71], [-4.71, 7.11, 20.97], [-2.04, 0.49, 20.97], [-6.35, 1.35, 21.97], [-0.43, 6.12, 21.83], [-3.74, 5.16, 22.59], [-2.9, 2.36, 22.61], [-5.38, 3.3, 23.6], [-1.27, 4.36, 23.73], [-3.36, 3.76, 23.83], [-6.64, 1.94, 24.05], [-0.11, 5.85, 23.91], [-3.36, 0.19, 24.16], [-1.32, 7.28, 24.16], [-5.46, 0.56, 24.56], [-2.92, 1.54, 25.28], [-3.65, 6.17, 25.37], [-0.13, 5.78, 26.02], [-6.71, 2.69, 26.07], [-2.11, 4.17, 26.87], [-4.73, 4.32, 27.23], [-6.87, 4.2, 27.13], [-3.35, 5.56, 27.17], [-10.22, 1.98, 7.22], [-13.44, 0.45, 7.22], [-11.29, 0.45, 7.49], [-8.71, 1.0, 6.75], [-13.38, 1.95, 8.33], [-7.1, 6.65, 8.36], [-10.6, 5.32, 9.1], [-9.78, 2.4, 9.03], [-12.18, 3.46, 10.18], [-8.07, 4.39, 9.84], [-10.14, 4.0, 10.26], [-13.39, 2.04, 10.46], [-6.89, 5.78, 10.35], [-10.15, 7.57, 10.55], [-8.15, 7.1, 10.91], [-12.24, 0.55, 10.63], [-9.8, 1.39, 11.77], [-10.64, 6.18, 11.76], [-7.15, 5.15, 12.39], [-13.08, 2.32, 12.53], [-8.8, 3.31, 13.4], [-11.47, 4.29, 13.4], [-13.51, 3.8, 13.65], [-9.98, 1.9, 13.81], [-10.29, 5.7, 13.81], [0.0, 0.0, 13.96], [-11.47, 7.11, 14.21], [-8.8, 0.49, 14.21], [-13.1, 1.41, 15.14], [-7.16, 6.19, 15.14], [-10.54, 5.21, 15.85], [-9.72, 2.39, 15.85], [-12.17, 3.31, 16.78], [-8.09, 4.29, 16.78], [-10.13, 3.8, 17.03], [-13.35, 1.9, 17.18], [-6.91, 5.7, 17.18], [-10.13, 0.0, 17.34], [-8.09, 7.11, 17.59], [-12.17, 0.49, 17.59], [-9.72, 1.41, 18.52], [-10.54, 6.19, 18.52], [-7.16, 5.21, 19.22], [-13.1, 2.39, 19.22], [-8.8, 3.31, 20.15], [-11.47, 4.29, 20.15], [0.0, 3.8, 20.41], [-9.98, 1.9, 20.56], [-10.29, 5.7, 20.56], [0.0, 0.0, 20.71], [-11.47, 7.11, 20.97], [-8.8, 0.49, 20.97], [-13.12, 1.37, 21.96], [-7.19, 6.12, 21.82], [-10.45, 5.19, 22.58], [-9.61, 2.38, 22.59], [-12.1, 3.3, 23.41], [-8.02, 4.33, 23.73], [-10.11, 3.77, 23.81], [-13.35, 2.0, 24.01], [-6.86, 5.82, 23.9], [-10.13, 0.19, 24.05], [-8.1, 7.21, 24.2], [-12.19, 0.59, 24.49], [-9.68, 1.5, 25.23], [-10.52, 6.18, 25.23], [-6.8, 5.69, 26.0], [-13.04, 2.91, 25.96], [-8.99, 4.34, 26.87], [-11.53, 4.99, 27.64], [-13.5, 4.28, 27.14], [-10.0, 5.92, 27.07], [-12.0, 7.18, 54.69], [-9.74, 5.93, 53.08], [-9.75, 0.89, 51.13], [-12.0, 7.26, 49.32], [-9.75, 5.99, 47.5], [-9.75, 0.94, 45.57], [-12.0, 7.28, 43.98], [-9.75, 5.96, 41.04], [-9.75, 0.91, 39.44], [-12.0, 7.25, 37.52], [-9.75, 5.99, 35.7], [-9.78, 0.94, 33.9], [-12.02, 7.38, 31.96], [-11.97, 2.27, 30.3], [-2.99, 7.18, 54.69], [-0.74, 5.93, 53.08], [-0.74, 0.89, 51.13], [-2.99, 7.26, 49.32], [-0.74, 5.99, 47.5], [-0.74, 0.94, 45.57], [-2.99, 7.28, 43.98], [-0.74, 5.96, 41.04], [-0.74, 0.91, 39.44], [-2.99, 7.25, 37.52], [-0.74, 5.99, 35.7], [-0.75, 0.97, 33.84], [-3.0, 7.37, 31.92], [-3.0, 2.3, 30.26], [-0.74, 3.38, 54.69], [-12.0, 2.13, 53.08], [-12.0, 4.69, 51.13], [-0.74, 3.46, 49.32], [-12.0, 2.19, 47.5], [-12.0, 4.74, 45.57], [-0.74, 3.48, 43.98], [-12.0, 2.16, 41.04], [-12.0, 4.71, 39.44], [-0.74, 3.45, 37.52], [-12.0, 2.19, 35.7], [-12.01, 4.76, 33.87], [-0.75, 3.54, 31.9], [-0.77, 6.12, 30.32], [-7.49, 7.18, 54.69], [-5.24, 5.93, 53.08], [-5.25, 0.89, 51.13], [-7.5, 7.26, 49.32], [-5.24, 5.99, 47.5], [-5.25, 0.94, 45.57], [-7.5, 7.28, 43.98], [-5.24, 5.96, 41.04], [-5.25, 0.91, 39.44], [-7.5, 7.25, 37.52], [-5.25, 5.99, 35.7], [-5.22, 0.98, 33.89], [-7.48, 7.32, 32.02], [-7.51, 2.22, 30.36], [-5.24, 3.38, 54.69], [-2.99, 2.13, 53.08], [-2.99, 4.69, 51.13], [-5.25, 3.46, 49.32], [-2.99, 2.19, 47.5], [-2.99, 4.74, 45.57], [-5.24, 3.48, 43.98], [-2.99, 2.16, 41.04], [-2.99, 4.71, 39.44], [-5.24, 3.45, 37.52], [-2.99, 2.19, 35.7], [-2.99, 4.77, 33.84], [-5.23, 3.51, 31.93], [-5.29, 6.1, 30.37], [-9.75, 3.38, 54.69], [-7.49, 2.13, 53.08], [-7.5, 4.69, 51.13], [-9.75, 3.46, 49.32], [-7.5, 2.19, 47.5], [-7.5, 4.74, 45.57], [-9.75, 3.48, 43.98], [-7.5, 2.16, 41.04], [-7.5, 4.71, 39.44], [-9.75, 3.45, 37.52], [-7.5, 2.19, 35.7], [-7.49, 4.74, 33.89], [-9.75, 3.47, 31.98], [-9.68, 6.04, 30.49]], "relaxed_positions_A": [[-3.47, 1.98, 7.22], [-6.68, 0.45, 7.22], [-4.54, 0.45, 7.49], [-1.95, 1.0, 6.75], [-6.63, 1.95, 8.33], [-0.34, 6.65, 8.36], [-3.84, 5.32, 9.1], [-3.02, 2.4, 9.03], [-5.42, 3.46, 10.18], [-1.32, 4.39, 9.84], [-3.39, 4.0, 10.26], [-6.64, 2.04, 10.46], [-0.14, 5.78, 10.35], [-3.39, 7.57, 10.55], [-1.4, 7.1, 10.91], [-5.48, 0.55, 10.63], [-3.05, 1.39, 11.77], [-3.89, 6.18, 11.76], [-0.4, 5.15, 12.39], [-6.33, 2.32, 12.53], [-2.04, 3.31, 13.4], [-4.71, 4.29, 13.4], [-6.75, 3.8, 13.65], [-3.22, 1.9, 13.81], [-3.53, 5.7, 13.81], [-6.75, 0.0, 13.96], [-4.71, 7.11, 14.21], [-2.04, 0.49, 14.21], [-6.35, 1.41, 15.14], [-0.41, 6.19, 15.14], [-3.78, 5.21, 15.85], [-2.97, 2.39, 15.85], [-5.42, 3.31, 16.78], [-1.34, 4.29, 16.78], [-3.38, 3.8, 17.03], [-6.6, 1.9, 17.18], [-0.15, 5.7, 17.18], [-3.38, 0.0, 17.34], [-1.34, 7.11, 17.59], [-5.42, 0.49, 17.59], [-2.97, 1.41, 18.52], [-3.78, 6.19, 18.52], [-0.41, 5.21, 19.22], [-6.35, 2.39, 19.22], [-2.04, 3.31, 20.15], [-4.71, 4.29, 20.15], [-6.75, 3.8, 20.41], [-3.22, 1.9, 20.56], [-3.53, 5.7, 20.56], [-6.75, 0.0, 20.71], [-4.71, 7.11, 20.97], [-2.04, 0.49, 20.97], [-6.36, 1.35, 21.98], [-0.42, 6.13, 21.83], [-3.73, 5.17, 22.59], [-2.89, 2.37, 22.62], [-5.38, 3.29, 23.56], [-1.28, 4.37, 23.73], [-3.37, 3.77, 23.82], [-6.63, 1.94, 24.03], [-0.12, 5.85, 23.89], [-3.35, 0.2, 24.14], [-1.32, 7.27, 24.14], [-5.45, 0.58, 24.55], [-2.92, 1.49, 25.33], [-3.64, 6.16, 25.34], [-0.14, 5.78, 26.01], [-6.62, 2.74, 26.06], [-2.11, 4.22, 26.93], [-4.73, 4.5, 27.37], [-6.87, 4.23, 27.12], [-3.31, 5.65, 27.14], [-10.22, 1.98, 7.22], [-13.44, 0.45, 7.22], [-11.29, 0.45, 7.49], [-8.71, 1.0, 6.75], [-13.38, 1.95, 8.33], [-7.1, 6.65, 8.36], [-10.6, 5.32, 9.1], [-9.78, 2.4, 9.03], [-12.18, 3.46, 10.18], [-8.07, 4.39, 9.84], [-10.14, 4.0, 10.26], [-13.39, 2.04, 10.46], [-6.89, 5.78, 10.35], [-10.15, 7.57, 10.55], [-8.15, 7.1, 10.91], [-12.24, 0.55, 10.63], [-9.8, 1.39, 11.77], [-10.64, 6.18, 11.76], [-7.15, 5.15, 12.39], [-13.08, 2.32, 12.53], [-8.8, 3.31, 13.4], [-11.47, 4.29, 13.4], [-13.51, 3.8, 13.65], [-9.98, 1.9, 13.81], [-10.29, 5.7, 13.81], [0.0, 0.0, 13.96], [-11.47, 7.11, 14.21], [-8.8, 0.49, 14.21], [-13.1, 1.41, 15.14], [-7.16, 6.19, 15.14], [-10.54, 5.21, 15.85], [-9.72, 2.39, 15.85], [-12.17, 3.31, 16.78], [-8.09, 4.29, 16.78], [-10.13, 3.8, 17.03], [-13.35, 1.9, 17.18], [-6.91, 5.7, 17.18], [-10.13, 0.0, 17.34], [-8.09, 7.11, 17.59], [-12.17, 0.49, 17.59], [-9.72, 1.41, 18.52], [-10.54, 6.19, 18.52], [-7.16, 5.21, 19.22], [-13.1, 2.39, 19.22], [-8.8, 3.31, 20.15], [-11.47, 4.29, 20.15], [0.0, 3.8, 20.41], [-9.98, 1.9, 20.56], [-10.29, 5.7, 20.56], [0.0, 0.0, 20.71], [-11.47, 7.11, 20.97], [-8.8, 0.49, 20.97], [-13.13, 1.36, 21.97], [-7.18, 6.12, 21.82], [-10.45, 5.19, 22.58], [-9.62, 2.39, 22.61], [-12.11, 3.3, 23.42], [-8.03, 4.35, 23.74], [-10.11, 3.78, 23.8], [-13.35, 1.99, 23.99], [-6.86, 5.83, 23.88], [-10.11, 0.2, 24.06], [-8.09, 7.22, 24.18], [-12.18, 0.6, 24.49], [-9.68, 1.45, 25.29], [-10.5, 6.17, 25.22], [-6.82, 5.71, 26.0], [-13.09, 2.9, 25.98], [-8.98, 4.35, 26.89], [-11.52, 5.02, 27.62], [-13.51, 4.29, 27.12], [-9.99, 5.93, 27.05], [-12.01, 7.2, 54.75], [-9.75, 5.95, 53.15], [-9.76, 0.91, 51.2], [-12.01, 7.27, 49.39], [-9.76, 6.01, 47.57], [-9.76, 0.96, 45.64], [-12.01, 7.3, 44.04], [-9.76, 5.98, 41.11], [-9.76, 0.92, 39.51], [-12.01, 7.27, 37.58], [-9.76, 6.01, 35.76], [-9.79, 0.96, 33.93], [-12.03, 7.4, 32.01], [-11.99, 2.3, 30.34], [-3.0, 7.2, 54.75], [-0.75, 5.95, 53.15], [-0.75, 0.91, 51.2], [-3.0, 7.27, 49.39], [-0.75, 6.01, 47.57], [-0.75, 0.96, 45.64], [-3.0, 7.3, 44.04], [-0.75, 5.98, 41.11], [-0.75, 0.92, 39.51], [-3.0, 7.27, 37.58], [-0.75, 6.01, 35.76], [-0.74, 0.99, 33.89], [-3.01, 7.38, 31.97], [-3.01, 2.3, 30.3], [-0.75, 3.4, 54.75], [-12.01, 2.15, 53.15], [-12.01, 4.71, 51.2], [-0.75, 3.47, 49.39], [-12.01, 2.21, 47.57], [-12.01, 4.76, 45.64], [-0.75, 3.5, 44.04], [-12.01, 2.18, 41.11], [-12.01, 4.72, 39.51], [-0.75, 3.47, 37.58], [-12.01, 2.21, 35.76], [-12.02, 4.77, 33.91], [-0.77, 3.55, 31.93], [-0.78, 6.14, 30.36], [-7.5, 7.2, 54.75], [-5.25, 5.95, 53.15], [-5.26, 0.91, 51.2], [-7.51, 7.27, 49.39], [-5.25, 6.01, 47.57], [-5.26, 0.96, 45.64], [-7.51, 7.3, 44.04], [-5.25, 5.98, 41.11], [-5.26, 0.92, 39.51], [-7.51, 7.27, 37.58], [-5.26, 6.01, 35.76], [-5.23, 1.0, 33.93], [-7.48, 7.34, 32.05], [-7.52, 2.24, 30.39], [-5.25, 3.4, 54.75], [-3.0, 2.15, 53.15], [-3.0, 4.71, 51.2], [-5.26, 3.47, 49.39], [-3.0, 2.21, 47.57], [-3.0, 4.76, 45.64], [-5.25, 3.5, 44.04], [-3.0, 2.18, 41.11], [-3.0, 4.72, 39.51], [-5.25, 3.47, 37.58], [-3.0, 2.21, 35.76], [-3.0, 4.77, 33.89], [-5.24, 3.52, 31.96], [-5.29, 6.13, 30.41], [-9.76, 3.4, 54.75], [-7.5, 2.15, 53.15], [-7.51, 4.71, 51.2], [-9.76, 3.47, 49.39], [-7.51, 2.21, 47.57], [-7.51, 4.76, 45.64], [-9.76, 3.5, 44.04], [-7.51, 2.18, 41.11], [-7.51, 4.72, 39.51], [-9.76, 3.47, 37.58], [-7.51, 2.21, 35.76], [-7.49, 4.75, 33.93], [-9.76, 3.5, 32.0], [-9.69, 6.09, 30.5]], "largest_force_eV_per_A": 0.05}, "run_times": ["structure search with the learned potential PET-MAD and D3 (228 atoms): 846 s on 16 vCPUs (AMD EPYC).", "r²SCAN+rVV10 potentials and edges of a bulk crystal in our DFT code, 2 runs (7 to 12 atoms): 5 to 6 s each on 16 vCPUs (AMD EPYC).", "HSE06 band edges of a bulk crystal in our DFT code, 2 runs (7 to 12 atoms): 10 to 11 s each on 16 vCPUs (AMD EPYC).", "r²SCAN+rVV10 relaxation of a slab in our DFT code, 5 runs (84 to 228 atoms): 162 to 1,458 s each on 16 vCPUs (AMD EPYC, Intel Xeon).", "r²SCAN+rVV10 single point of a slab in our DFT code, 5 runs (84 to 228 atoms): 85 to 510 s each on 16 vCPUs (AMD EPYC)."]}